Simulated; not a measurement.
{"fragment": "Al", "formula": "Al", "covered_by": "Cl*, about 7.5 a nm²", "face": "NiAl(110)", "about": "Part of a network of reactions for the thermal atomic layer deposition of NiAl on itself. The slab was cut from the crystal at rev-vdW-DF2's lattice (a = 2.881 Å), and is 6.2 Å thick, with its lowest 50% of atoms held and Al and Ni outermost. In rev-vdW-DF2 it had the lowest surface energy of 8 endings of 5 low-index faces that aren't polar, each in its smallest cell, at chemical potentials midway between those of the film's equilibria with its two neighbouring solids. In rev-vdW-DF2's tests of this slab with Cl, CO and an adatom, a finer k-mesh than the energies' moved an energy of adsorption by up to 0.02 eV (1.2%), a wider cell (where the site was the same) by 0.01 eV (1.1%), and more held layers by 0.04 eV (2.9%), where the percentages are of those energies' mean size.", "method": "Plane-wave PAW DFT. rev-vdW-DF2 made the structures and vibrations, from starts that learned potentials proposed, and r²SCAN+rVV10, optB88-vdW and RPBE are single points on those structures. optB88-vdW is close kin to rev-vdW-DF2, so their agreement shows little. RPBE has no dispersion, so it binds large fragments too weakly, to the slab and to each other. A star marks what is adsorbed. Energies are electronic, with no zero-point energy unless they say so. PET-MAD ran with D3 dispersion.", "no_result": "In DFT no start left it on the surface with the layer and the slab whole, and with no bond to a spectator that would count here as another species. That doesn't show that it can't bind.", "run_times": ["a search for a fragment's layers with the learned potential PET-MAD (80 atoms): 1,263 s on 16 vCPUs (AMD EPYC).", "anneals by molecular dynamics, and relaxations with a learned potential, and not DFT (71 atoms): 109 s on one shared H100.", "relaxations with a learned potential, and not DFT, 2 runs (71 to 72 atoms): 1 to 2 s each on one shared H100.", "rev-vdW-DF2 relaxation of a slab, 5 runs (71 to 72 atoms): 41 to 51 s each on 16 vCPUs (AMD EPYC).", "rev-vdW-DF2 single point on a slab, with a search for lower electronic states, 2 runs (71 atoms): 35 to 230 s each on 16 vCPUs (AMD EPYC, Intel Xeon).", "a search for a fragment's poses with the learned potential PET-MAD (65 atoms): 40 s on 16 vCPUs (AMD EPYC).", "a search for a fragment's poses among spectators with the learned potential PET-MAD (72 atoms): 238 s on 16 vCPUs (Intel Xeon).", "r²SCAN+rVV10 single point on a slab, with a search for lower electronic states (71 atoms): 96 s on 16 vCPUs (AMD EPYC).", "optB88-vdW single point on a slab, with a search for lower electronic states (71 atoms): 33 s on 16 vCPUs (AMD EPYC).", "RPBE single point on a slab, with a search for lower electronic states (71 atoms): 26 s on 16 vCPUs (AMD EPYC)."]}